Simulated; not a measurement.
{"title": "Electromigration barriers: the Ni interstitial in NiSi", "crystal": {"formula": "NiSi", "structure": "MnP type", "space group": "Pnma (62)", "r²SCAN conventional cell's edges in Å, and its angles": [5.111, 3.344, 5.57, 90.0, 90.0, 90.0]}, "method": "Plane-wave PAW DFT in our DFT code, in a periodic cell of 96 sites, at the perfect crystal's lattice at 0 K, with no spin–orbit coupling or zero-point energy. The learned potential PET-MAD proposed the starting structures, and gives none of the values. Structures and vibrations are r²SCAN's, without spin, with 0.25 eV of Gaussian smearing and k-points about 0.22 Å⁻¹ apart. Energies are single points on an interpolated mesh that is three times as fine, extrapolated from 0.15 eV of smearing to none, each with a search for lower electronic and magnetic states at 0.32 Å⁻¹. PBEsol and RPBE take those structures, scaled to their own volumes of the crystal. The smooth cutoff's middle is 480 eV in r²SCAN and 360 eV in the others. Each energy is corrected to zero pressure, by r²SCAN's stress and bulk modulus.", "lab_check": "This method missed its lab check. The main method differed from the measured values of 12 energies of vacancies' formation and migration by 12% on average; 5 elements' activation energies of self-diffusion by 3% on average; 5 elements' diffusion coefficients at high temperatures by a factor of 6.9 on average (all too low); 7 tracers' activation energies in compounds by 27% on average (5 too high); and 4 tracers' diffusion coefficients in compounds by a factor of 110 on average (all too low). Those are in Al, Co, Cu, Mo, MoSi2, Ni2Si, Ni3Al, NiAl, TiAl and W, and we found no firm value for Ru, Rh or Ir. Only the compounds' tracers were outside our limits. Compounds were taken as exactly stoichiometric, though a slight excess of one element can move their energies by more than these misses.", "our_tests": "In r²SCAN, in five or six crystals of high symmetry, cells of over twice the size moved 24 single defects' formation energies by 2% on average (0.13 eV at most), and 10 vacancies' barriers by 2% (0.08 eV). One of those cells' 9 searches for an interstitial missed its lowest form, by 0.2 eV. Denser k-points moved such energies by under 1% on average, and prefactors by up to threefold. A second search, on another potential, repeated 20 of 20 defects' barriers, and VASP's single points differed on 13 by under 1% on average (0.04 eV at most). A search can still miss a lower form or route. ", "about": "As this defect travels it carries 1 Ni atom with it. A migration barrier is the highest saddle of the lowest route found on which the defect advances without end, over the lowest form that has the same atoms, which needn't lie on that route. How much it carries depends on its number too, so the activation energy adds its formation energy, with atoms taken from or given to the bulk. That is an effective energy at 300 °C, with the chemical potentials that the bulk's single defects set at the exact composition. Rates are from classical harmonic transition-state theory, with the forms in equilibrium with each other, and are poor for barriers under about 0.15 eV. All methods use r²SCAN's vibrations of all the free atoms, in which any mode under 1.0 THz counts as that, but for a saddle's unstable one. Diffusion is that of a walk on the listed hops. A hop with no prefactor of its own takes that of r²SCAN's limiting one, and a form with no vibrations of its own takes the entropy of r²SCAN's lowest. The walk's count of parallel paths can be threefold off. The temperatures stand for a working chip, an accelerated test and the hottest step in making its wiring, at zero pressure. The current's force isn't calculated here. Lengths are in Å, volumes in Å³, charges in e and moments in μB. Bader charges are rough, and are left out where the program found their basins unstable.", "search": {"about": "The potential tried the extra atom's hops, alone and in exchange with a neighbour. The defect could have at most two further misplaced atoms or empty sites, within about 5 Å. It sought no saddle over 7 eV. r²SCAN screened the likely hops by single points, and refined the lowest routes by climbing-image elastic bands.", "on the potential": {"forms": 4, "elastic bands": 112}, "in r²SCAN": {"single points": 18, "relaxations": 3, "elastic bands": 4}}, "effective formation energy of its lowest form, eV": {"r²SCAN": 1.34, "PBEsol": 1.31, "RPBE": 1.22, "spread": "0.12 eV, or 9% of their mean size"}, "supercell": [[0.0, 0.0, -11.1402], [0.0, 10.0322, -5.5701], [10.2218, 0.0, 5.5701]], "perfect crystal, in r²SCAN": {"Si": {"mean Bader charge": 0.53, "mean Bader volume": 11.7}, "Ni": {"mean Bader charge": -0.53, "mean Bader volume": 12.1}}, "forms, with energies over each method's lowest": [{"form": 1, "energy, eV": {"r²SCAN": 0.0, "PBEsol": 0.0, "RPBE": 0.0}, "in r²SCAN": {"parts": [{"part": "Ni interstitial", "neighbours": {"Si": "4 at 2.13", "Ni": "1 at 2.32, 2 at 2.41, 2 at 2.45, 1 at 2.48"}, "Bader charge": -1.22, "Bader volume": 11.7}], "structure": {"elements, in order": "Si48Ni49", "positions": [[0.9046, 0.8242, -5.1193], [1.697, 2.5075, -2.4948], [4.1983, 2.5077, -0.4556], [3.4851, 0.8246, -3.2715], [0.9723, 0.6615, -10.5672], [1.6372, 2.5082, -7.857], [4.2156, 2.5079, -6.0593], [3.4817, 0.8039, -8.7962], [0.9732, 4.3558, -10.5677], [1.6467, 5.8725, -7.8696], [4.2026, 5.8648, -6.0339], [3.4818, 4.2127, -8.7959], [0.9046, 4.1917, -5.1191], [1.6425, 5.8613, -13.4859], [4.2123, 5.849, -11.6004], [3.4855, 4.1912, -3.2714], [0.9101, 7.5349, -10.6837], [1.6425, 9.1864, -7.9161], [4.2119, 9.1992, -6.0302], [3.4792, 7.5479, -8.7967], [0.9102, 7.5131, -5.1133], [1.6467, 9.1759, -13.4398], [4.2024, 9.1833, -11.6042], [3.4789, 7.5006, -3.2269], [6.01, 0.8246, -5.0994], [6.7467, 2.508, -2.312], [9.2999, 2.508, -0.4929], [8.5879, 0.844, -3.2558], [6.0239, 0.8337, 0.4675], [6.7516, 2.5078, -7.883], [9.0864, 2.5076, -6.1563], [8.564, 0.8284, 2.3043], [6.0099, 4.1914, -5.0992], [6.7564, 5.8467, -2.3164], [9.2989, 5.858, -0.4709], [8.5878, 4.1723, -3.2555], [6.024, 4.1822, 0.4676], [6.7406, 5.875, -7.9052], [9.2995, 5.8569, -6.013], [8.5637, 4.1873, 2.3041], [6.0239, 7.5268, -10.6748], [6.7564, 9.2014, -7.8865], [9.299, 9.1903, -6.0413], [8.5599, 7.5099, -8.8108], [6.024, 7.5213, -5.1047], [6.7405, 9.1728, -2.3355], [9.2995, 9.191, -0.4426], [8.5598, 7.5384, -3.2407], [0.0015, 0.7426, -1.7918], [2.5339, 2.5081, -4.5718], [5.0802, 2.5078, -3.8488], [2.6326, 0.7795, -1.0747], [0.0407, 0.8185, -7.3096], [2.6143, 2.5085, -9.9734], [5.0854, 2.508, -9.4019], [2.6, 0.8217, -6.6118], [0.0407, 4.198, -7.3093], [2.55, 5.9027, -10.0635], [5.0738, 5.8623, -9.4074], [2.6, 4.1946, -6.6116], [0.0011, 4.2728, -12.9326], [2.5183, 5.8611, -4.5293], [5.0747, 5.8563, -3.8329], [2.6337, 4.236, -1.0749], [0.0323, 7.5353, -7.2978], [2.5182, 9.1868, -10.0997], [5.0746, 9.192, -9.4031], [2.6003, 7.5381, -6.6139], [0.0324, 7.5129, -12.8681], [2.5495, 9.1463, -4.4935], [5.0735, 9.1858, -3.8376], [2.6001, 7.51, -12.1843], [5.1535, 0.844, -1.7317], [7.6043, 2.5082, -4.5036], [10.1859, 2.5087, -3.8034], [7.7032, 0.8373, -1.0532], [5.1604, 0.8229, -7.2972], [7.6202, 2.5077, 1.0508], [10.1642, 2.5079, 1.6847], [7.6711, 0.7866, -6.6271], [5.154, 4.1717, -1.7316], [7.615, 5.8566, -4.5068], [10.1605, 5.909, -3.7956], [7.7034, 4.1788, -1.053], [5.1604, 4.1929, -7.297], [7.618, 5.8545, -10.0977], [10.1749, 5.8612, 1.718], [7.671, 4.2287, -6.6269], [5.1569, 7.5364, -7.2972], [7.6149, 9.1915, -10.0768], [10.1606, 9.1394, -9.3657], [7.7025, 7.5203, -6.6185], [5.1568, 7.5118, -1.7273], [7.6179, 9.1938, -4.5278], [10.1749, 9.1868, -3.8523], [7.7023, 7.5279, -1.0483], [0.9919, 2.5084, -0.4902]]}}}, {"form": 2, "energy, eV": {"r²SCAN": 1.5, "PBEsol": 1.46, "RPBE": 1.35}, "in r²SCAN": {"parts": [{"part": "Ni interstitial", "neighbours": {"Si": "3 at 2.15, 1 at 2.22", "Ni": "1 at 2.39, 1 at 2.44, 1 at 2.46, 1 at 2.54, 1 at 2.57, 1 at 2.66"}}], "other atoms far off any site, with that distance": [["Ni", 1.63], ["Si", 0.67]]}}, {"form": 3, "energy, eV": {"r²SCAN": 1.99, "PBEsol": 1.97, "RPBE": 1.8}, "in r²SCAN": {"parts": ["Ni on Si's site", {"part": "Si interstitial", "neighbours": {"Ni": "1 at 2.07, 1 at 2.25, 4 at 2.31, 1 at 2.63", "Si": "3 at 2.33"}}], "the parts' distances from each other, from an antisite's lattice site": [1.69]}}], "hops, with energies likewise": [{"hop": 1, "from form": 2, "to form": 1, "moves": ["Ni goes 1.62 Å along about ⟨21-2⟩, from off the sites to Ni's site"], "saddle, eV": {"r²SCAN": 1.55, "PBEsol": 1.48, "RPBE": 1.38}}, {"hop": 2, "from form": 1, "to form": 3, "moves": ["Ni goes 1.81 Å, from off the sites to Si's site", "Si goes 1.58 Å, from Si's site to off the sites"], "saddle, eV": {"r²SCAN": 2.05, "PBEsol": 2.02, "RPBE": 1.86}, "r²SCAN Vineyard prefactor from form 1, THz": 55.0}, {"hop": 3, "from form": 3, "to form": 1, "moves": ["Ni goes 1.73 Å, from Si's site to off the sites", "Si goes 1.52 Å, from off the sites to Si's site"], "saddle, eV": {"r²SCAN": 2.09, "PBEsol": 2.05, "RPBE": 1.87}, "r²SCAN Vineyard prefactor from form 1, THz": 52.0}, {"hop": 4, "from form": 1, "to form": 2, "moves": ["Ni goes 2.12 Å, from Ni's site to off the sites"], "saddle, eV": {"r²SCAN": 2.05, "PBEsol": 1.98, "RPBE": 1.82}, "r²SCAN Vineyard prefactor from form 1, THz": 64.0}], "directions": {"along a": {"the hops in one period of r²SCAN's route, each in some orientation and sense": [3, 4, 1, 2, 3, 4, 1, 2], "limiting hop": {"r²SCAN": 3, "PBEsol": 3, "RPBE": 3}, "migration barrier, eV": {"r²SCAN": 2.09, "PBEsol": 2.05, "RPBE": 1.87, "spread": "0.22 eV, or 11% of their mean size"}, "activation energy, with its formation, eV": {"r²SCAN": 3.43, "PBEsol": 3.37, "RPBE": 3.09, "spread": "0.34 eV, or 10% of their mean size"}, "r²SCAN migration volume": 0.2, "rates": {"r²SCAN unstable mode, i THz": 2.8, "r²SCAN Vineyard prefactor from form 1, in the fixed cell, THz": 52.0, "prefactor with thermal expansion, as used, THz": 55.0, "log10 of the passages over one such saddle each way, per second, over the number of defects in the lowest form": {"100 °C": {"r²SCAN": -14.4, "PBEsol": -14.0, "RPBE": -11.5, "spread": 2.9}, "300 °C": {"r²SCAN": -4.6, "PBEsol": -4.3, "RPBE": -2.7, "spread": 1.9}, "400 °C": {"r²SCAN": -1.9, "PBEsol": -1.6, "RPBE": -0.2, "spread": 1.7}}}, "log10 of the defect's own diffusion coefficient at 300 °C, in cm²/s": {"r²SCAN": -19.9, "PBEsol": -19.6, "RPBE": -18.0}, "limiting saddle, in r²SCAN": {"moving atoms": [{"element": "Ni", "off the straight line": 0.01, "neighbours": {"Si": "1 at 2.08, 2 at 2.20", "Ni": "1 at 2.25, 2 at 2.45, 1 at 2.61"}, "Bader charge": -0.67, "Bader volume": 12.3}, {"element": "Si", "off the straight line": 0.0, "neighbours": {"Ni": "1 at 2.08, 2 at 2.28, 1 at 2.30, 2 at 2.32", "Si": "1 at 2.33, 2 at 2.37"}, "Bader charge": 0.6, "Bader volume": 9.3}], "structure": {"elements, in order": "Si48Ni49", "positions": [[1.6168, 2.7067, -2.1709], [4.1957, 2.4927, -0.4607], [3.685, 0.8361, -3.35], [0.9229, 0.8361, -10.648], [1.5943, 2.5038, -7.88], [4.1649, 2.4904, -6.0409], [3.4391, 0.8361, -8.7994], [0.9151, 4.2249, -10.6664], [1.664, 5.8352, -7.9101], [4.2295, 5.8231, -6.0275], [3.4716, 4.1675, -8.8274], [0.9149, 4.1945, -5.1412], [1.664, 5.8692, -13.4802], [4.2295, 5.8814, -11.5976], [3.492, 4.2005, -3.21], [0.9149, 7.51, -10.7114], [1.6168, 8.9977, -7.7409], [4.1957, 9.2117, -6.0308], [3.492, 7.5039, -8.78], [0.9151, 7.4795, -5.0962], [1.5942, 9.2007, -13.4499], [4.1649, 9.214, -11.611], [3.4716, 7.537, -3.2573], [6.0303, 0.8361, -5.1219], [6.774, 2.5118, -2.3298], [9.3259, 2.5523, -0.5357], [8.5262, 0.8362, -3.3419], [6.0586, 0.8361, 0.4636], [6.7596, 2.4905, -7.9065], [9.3121, 2.5414, -6.0509], [8.6202, 0.8361, 2.2664], [6.0154, 4.1911, -5.1252], [6.7402, 5.8494, -2.3093], [9.2789, 5.8337, -0.4342], [8.569, 4.194, -3.2642], [6.0204, 4.1616, 0.475], [6.7402, 5.855, -7.8794], [9.2789, 5.8707, -6.0044], [8.5333, 4.2072, 2.3403], [6.0154, 7.5134, -10.6953], [6.7741, 9.1927, -7.8999], [9.3257, 9.152, -6.106], [8.569, 7.5104, -8.8343], [6.0204, 7.5429, -5.0951], [6.7596, 9.214, -2.3364], [9.3121, 9.1631, -0.4808], [8.5333, 7.4972, -3.2298], [1.3656, 0.8361, -3.5987], [0.0471, 0.8362, -1.7201], [2.5222, 2.5877, -4.4827], [5.097, 2.5484, -3.8438], [2.5659, 0.8361, -1.105], [0.0111, 0.8362, -7.5947], [2.5152, 2.5127, -10.0919], [5.062, 2.4864, -9.4049], [2.5391, 0.8362, -6.6371], [0.0339, 4.2324, -7.3357], [2.5339, 5.8679, -10.0813], [5.0752, 5.8478, -9.4055], [2.5997, 4.172, -6.6334], [0.0086, 4.2636, -12.8516], [2.5339, 5.8366, -4.5111], [5.0752, 5.8567, -3.8354], [2.6402, 4.2669, -0.9919], [0.0086, 7.4408, -7.2814], [2.5222, 9.1166, -10.0529], [5.097, 9.156, -9.4139], [2.6402, 7.4375, -6.562], [0.0339, 7.472, -12.9059], [2.5151, 9.1918, -4.5218], [5.062, 9.218, -3.8348], [2.5997, 7.5324, -12.2036], [5.1703, 0.8361, -1.7189], [7.6133, 2.5301, -4.545], [10.1782, 2.557, -3.892], [7.7351, 0.8362, -1.0804], [5.145, 0.8361, -7.3035], [7.6463, 2.5207, 1.0412], [10.1659, 2.6679, 1.8155], [7.7254, 0.8362, -6.6377], [5.1687, 4.1783, -1.7131], [7.6002, 5.8549, -4.5173], [10.1733, 5.8782, -3.8321], [7.7007, 4.1724, -1.0533], [5.1497, 4.1564, -7.3117], [7.6002, 5.8494, -10.0874], [10.1733, 5.8263, 1.738], [7.69, 4.1784, -6.6263], [5.1687, 7.5261, -7.2832], [7.6134, 9.1744, -10.1151], [10.1782, 9.1474, -9.4621], [7.7006, 7.532, -6.6234], [5.1497, 7.5481, -1.7416], [7.6463, 9.1837, -4.529], [10.1659, 9.0364, -3.7545], [7.69, 7.526, -1.0561], [0.2616, 0.836, -5.3558]]}}}, "along b": {"the hops in one period of r²SCAN's route, each in some orientation and sense": [2, 2], "limiting hop": {"r²SCAN": 2, "PBEsol": 4, "RPBE": 4}, "migration barrier, eV": {"r²SCAN": 2.05, "PBEsol": 1.98, "RPBE": 1.82, "spread": "0.23 eV, or 12% of their mean size"}, "activation energy, with its formation, eV": {"r²SCAN": 3.39, "PBEsol": 3.29, "RPBE": 3.04, "spread": "0.35 eV, or 11% of their mean size"}, "r²SCAN migration volume": 0.4, "rates": {"r²SCAN unstable mode, i THz": 2.7, "r²SCAN Vineyard prefactor from form 1, in the fixed cell, THz": 55.0, "prefactor with thermal expansion, as used, THz": 66.0, "prefactor in a method with another limiting hop or lowest form, from r²SCAN's vibrations of those, with thermal expansion, as used, THz": {"PBEsol": 240.0, "RPBE": 240.0}, "log10 of the passages over one such saddle each way, per second, over the number of defects in the lowest form": {"100 °C": {"r²SCAN": -13.9, "PBEsol": -12.3, "RPBE": -10.2, "spread": 3.7}, "300 °C": {"r²SCAN": -4.2, "PBEsol": -3.0, "RPBE": -1.6, "spread": 2.6}, "400 °C": {"r²SCAN": -1.5, "PBEsol": -0.4, "RPBE": 0.8, "spread": 2.3}}}, "log10 of the defect's own diffusion coefficient at 300 °C, in cm²/s": {"r²SCAN": -18.8, "PBEsol": -18.2, "RPBE": -16.8}, "limiting saddle, in r²SCAN": {"moving atoms": [{"element": "Ni", "off the straight line": 0.03, "neighbours": {"Si": "1 at 2.07, 1 at 2.21, 1 at 2.54, 1 at 2.68", "Ni": "1 at 2.25, 1 at 2.29, 2 at 2.49"}, "Bader charge": -0.56, "Bader volume": 12.0}, {"element": "Si", "off the straight line": 0.05, "neighbours": {"Ni": "1 at 2.07, 2 at 2.26, 2 at 2.30, 1 at 2.32", "Si": "3 at 2.37"}, "Bader charge": 0.61, "Bader volume": 9.3}], "structure": {"elements, in order": "Si48Ni49", "positions": [[0.9212, 0.8323, -5.0869], [1.5767, 2.4405, -2.263], [4.1972, 2.504, -0.4823], [3.4934, 0.8281, -3.2958], [1.3066, 0.8452, -9.173], [1.617, 2.7016, -7.7396], [4.1831, 2.5072, -6.0362], [3.6621, 0.8402, -8.8973], [0.9083, 4.1486, -10.7082], [1.6371, 5.8892, -7.8953], [4.2174, 5.8788, -6.0163], [3.4939, 4.2206, -8.7674], [0.9027, 4.2129, -5.0876], [1.6463, 5.8173, -13.4765], [4.2206, 5.8327, -11.5925], [3.4589, 4.1658, -3.249], [0.9065, 7.4675, -10.6681], [1.621, 9.2082, -7.9187], [4.2091, 9.1798, -6.0435], [3.4695, 7.5238, -8.8339], [0.9138, 7.5312, -5.1303], [1.6141, 9.0064, -13.3279], [4.1921, 9.1946, -11.6127], [3.4787, 7.5062, -3.2255], [6.0333, 0.8318, -5.1021], [6.745, 2.5122, -2.3126], [9.3044, 2.5397, -0.4743], [8.5594, 0.8478, -3.2548], [6.0287, 0.8342, 0.4614], [6.7627, 2.514, -7.9038], [9.2693, 2.4736, -6.0813], [8.4875, 0.8272, 2.2021], [6.0251, 4.1784, -5.0974], [6.7515, 5.8796, -2.3002], [9.2978, 5.905, -0.4526], [8.5238, 4.2106, -3.2226], [6.0199, 4.2072, 0.444], [6.7572, 5.8417, -7.8904], [9.2886, 5.817, -6.0095], [8.5784, 4.1874, 2.3054], [6.0434, 7.5391, -10.6836], [6.7592, 9.1937, -7.9019], [9.3065, 9.1567, -6.0586], [8.549, 7.5088, -8.8109], [6.0192, 7.4986, -5.1289], [6.758, 9.1805, -2.3414], [9.4273, 9.3331, -0.4299], [8.5806, 7.5192, -3.2497], [-0.0594, 0.7552, -2.0284], [2.5138, 2.5118, -4.5179], [5.0689, 2.5081, -3.8439], [2.7265, 0.7808, -1.1583], [0.0303, 0.8371, -7.2979], [2.5691, 2.5976, -10.0315], [5.0909, 2.5512, -9.4193], [2.5655, 0.8307, -6.6706], [0.0082, 4.2571, -7.2735], [2.5219, 5.825, -10.0808], [5.0814, 5.8631, -9.4079], [2.6249, 4.2741, -6.5606], [0.0243, 4.1946, -12.892], [2.5191, 5.8636, -4.5081], [5.0749, 5.8496, -3.828], [2.5959, 4.1617, -1.0618], [0.035, 7.5639, -7.3099], [2.5157, 9.1766, -10.1128], [5.0792, 9.1904, -9.4178], [2.5953, 7.5455, -6.6342], [0.0139, 7.4392, -12.8557], [2.5329, 9.1563, -4.4924], [5.0859, 9.1545, -3.849], [2.6212, 7.4299, -12.1474], [5.1806, 0.8297, -1.7407], [7.6149, 2.5111, -4.5151], [10.1272, 2.6613, -3.7398], [7.7101, 0.8334, -1.0547], [5.1595, 0.8386, -7.2839], [7.6038, 2.5411, 1.0221], [10.1814, 2.5313, 1.6926], [7.6822, 0.8199, -6.6608], [5.1485, 4.1806, -1.7434], [7.6123, 5.8566, -4.512], [10.1717, 5.8137, -3.8297], [7.6984, 4.1995, -1.0507], [5.1713, 4.1887, -7.2829], [7.6196, 5.8628, -10.0933], [10.1723, 5.8771, 1.733], [7.7051, 4.1636, -6.6231], [5.1546, 7.5189, -7.3187], [7.6556, 9.2099, -10.1007], [10.1555, 9.0942, -9.3599], [7.6995, 7.5129, -6.6324], [5.1603, 7.521, -1.7255], [7.6037, 9.1535, -4.5573], [10.1718, 9.1465, -3.9087], [7.7297, 7.5699, -1.0502], [0.7993, 1.2345, -0.0021]]}}}, "along c": {"the hops in one period of r²SCAN's route, each in some orientation and sense": [4, 1, 4, 1], "limiting hop": {"r²SCAN": 4, "PBEsol": 4, "RPBE": 4}, "migration barrier, eV": {"r²SCAN": 2.05, "PBEsol": 1.98, "RPBE": 1.82, "spread": "0.23 eV, or 12% of their mean size"}, "activation energy, with its formation, eV": {"r²SCAN": 3.39, "PBEsol": 3.29, "RPBE": 3.04, "spread": "0.35 eV, or 11% of their mean size"}, "r²SCAN migration volume": 3.1, "rates": {"r²SCAN unstable mode, i THz": 4.1, "r²SCAN Vineyard prefactor from form 1, in the fixed cell, THz": 64.0, "prefactor with thermal expansion, as used, THz": 240.0, "log10 of the passages over one such saddle each way, per second, over the number of defects in the lowest form": {"100 °C": {"r²SCAN": -13.3, "PBEsol": -12.3, "RPBE": -10.2, "spread": 3.1}, "300 °C": {"r²SCAN": -3.6, "PBEsol": -3.0, "RPBE": -1.6, "spread": 2.0}, "400 °C": {"r²SCAN": -1.0, "PBEsol": -0.4, "RPBE": 0.8, "spread": 1.8}}}, "log10 of the defect's own diffusion coefficient at 300 °C, in cm²/s": {"r²SCAN": -18.4, "PBEsol": -17.8, "RPBE": -16.4}, "limiting saddle, in r²SCAN": {"moving atoms": [{"element": "Ni", "off the straight line": 0.11, "neighbours": {"Si": "1 at 2.07, 1 at 2.14, 1 at 2.20", "Ni": "1 at 2.44, 1 at 2.46, 1 at 2.57"}, "Bader charge": -0.67, "Bader volume": 12.5}], "structure": {"elements, in order": "Si48Ni49", "positions": [[0.9303, 0.8273, -5.1668], [1.6946, 2.4971, -2.4463], [3.9122, 2.5011, -0.3001], [3.4977, 0.8289, -3.297], [0.8641, 0.4133, -10.8491], [1.4106, 2.6618, -7.6005], [4.2262, 2.5203, -6.0351], [3.864, 0.6774, -8.8681], [0.9505, 4.3632, -10.5963], [1.6667, 5.8916, -7.8894], [4.205, 5.8698, -6.0679], [3.3999, 4.0516, -8.8246], [0.8974, 4.2238, -5.0836], [1.6452, 5.9073, -13.4952], [4.2113, 5.8387, -11.6046], [3.4736, 4.2095, -3.2788], [0.9287, 7.5312, -10.6953], [1.6265, 9.1368, -7.9836], [4.2874, 9.179, -6.0593], [3.4837, 7.5255, -8.8332], [0.9251, 7.526, -5.1174], [1.6587, 9.2055, -13.5043], [4.2168, 9.2042, -11.6223], [3.4839, 7.5118, -3.2258], [6.047, 0.8435, -5.0498], [6.7406, 2.5191, -2.3142], [9.3061, 2.5264, -0.5042], [8.5692, 0.8497, -3.2583], [6.005, 0.8534, 0.4916], [6.7801, 2.5364, -7.8984], [9.2688, 2.5087, -6.0361], [8.5664, 0.8451, 2.294], [6.0221, 4.1905, -5.1249], [6.7171, 5.8192, -2.3249], [9.2662, 5.8927, -0.402], [8.5421, 4.2173, -3.2309], [5.9904, 4.1749, 0.4592], [6.7495, 5.8299, -7.8913], [9.3235, 5.853, -6.0403], [8.6074, 4.1773, 2.3236], [6.0077, 7.5074, -10.6638], [6.7339, 9.2291, -7.8716], [9.2907, 9.2067, -6.0513], [8.5361, 7.5052, -8.8094], [6.063, 7.4616, -5.1722], [6.7956, 9.182, -2.3057], [9.2165, 9.1548, -0.5047], [8.5537, 7.5248, -3.2534], [0.0193, 0.7999, -1.7993], [2.5187, 2.5155, -4.5744], [5.0693, 2.5333, -3.8361], [2.6638, 0.6433, -1.1423], [0.0341, 0.7968, -7.3309], [1.9955, 1.4762, -9.2849], [5.0705, 2.5549, -9.3912], [2.625, 0.8533, -6.6995], [-0.022, 4.3296, -7.2662], [2.5538, 5.8319, -10.0509], [5.0664, 5.8412, -9.4008], [2.5978, 4.25, -6.5815], [0.0581, 4.1852, -12.8834], [2.5289, 5.8859, -4.541], [5.0693, 5.8624, -3.8644], [2.6248, 4.3035, -1.1214], [0.0157, 7.4944, -7.3085], [2.5278, 9.1966, -10.1383], [5.0713, 9.1867, -9.4122], [2.6073, 7.5664, -6.6326], [0.0326, 7.5437, -12.8772], [2.5977, 9.1477, -4.536], [5.1771, 9.0455, -3.8585], [2.6131, 7.5423, -12.1943], [5.1288, 0.9215, -1.6916], [7.6139, 2.5265, -4.5061], [10.0679, 2.6339, -3.7979], [7.6806, 0.8634, -1.049], [5.2484, 0.8441, -7.2261], [7.6238, 2.5224, 1.0446], [10.1825, 2.4966, 1.6882], [7.7087, 0.8523, -6.6217], [5.1216, 4.1116, -1.7076], [7.6243, 5.8508, -4.5302], [10.1593, 5.9193, -3.8074], [7.6742, 4.1811, -1.0392], [5.1404, 4.1778, -7.3169], [7.5948, 5.8336, -10.0711], [10.1767, 5.894, 1.7467], [7.7264, 4.184, -6.6171], [5.1764, 7.5153, -7.3369], [7.5937, 9.1871, -10.0732], [10.1141, 9.1165, -9.3721], [7.7293, 7.514, -6.6393], [5.1753, 7.5047, -1.7204], [7.632, 9.1972, -4.5234], [10.1682, 9.1931, -3.8744], [7.6806, 7.4917, -1.0463], [1.3178, 2.4435, -0.2977]]}}}}, "for reference, copper's vacancy, calculated alike": {"migration barrier, eV": {"r²SCAN": 0.81, "PBEsol": 0.82, "RPBE": 0.69}, "activation energy, with its formation, eV": {"r²SCAN": 1.96, "PBEsol": 2.07, "RPBE": 1.68}}, "run_times": ["r²SCAN relaxation of the crystal, and its stresses in each functional, in our DFT code (8 atoms): 118 s on 16 vCPUs (AMD EPYC).", "r²SCAN relaxation in our DFT code, 4 runs (96 to 97 atoms): 8 to 13 s each on one H200.", "r²SCAN single point, with a search for lower electronic states, in our DFT code, 8 runs (96 to 97 atoms): 19 to 28 s each on one H200.", "PBEsol single point, with a search for lower electronic states, in our DFT code, 8 runs (96 to 97 atoms): 12 to 22 s each on one H200.", "RPBE single point, with a search for lower electronic states, in our DFT code, 8 runs (96 to 97 atoms): 12 to 18 s each on one H200.", "r²SCAN vibrations in our DFT code, 6 runs (96 to 97 atoms): 21 to 747 s each on one H200.", "search for forms and paths on a learned potential (97 atoms): 1,134 s on 16 vCPUs (Intel Xeon).", "r²SCAN single points on proposed structures in our DFT code, 3 runs (97 atoms): 14 to 19 s each on one H200.", "r²SCAN climbing-image elastic band in our DFT code, 4 runs (97 atoms): 21 to 25 s each on one H200."]}